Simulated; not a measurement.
{"material": "amorphous Si₆₅Al₃₅ oxide", "family": "silicate, aluminate and oxynitride glasses", "design": {"Al": 35, "Mg": 0, "Sr": 0, "La": 0, "Y": 0, "Sc": 0, "Ta": 0, "Ti": 0, "nitrogen": 0}, "nominal_atomic_percent": {"Si": 23.01, "Al": 12.39, "O": 64.6}, "method": "One small cell of this glass, which a learned potential quenched from the melt. r²SCAN in the DFT code relaxed the atoms without spin, in a cell whose volume the potential had set, and HSE06 was run on the result. A gap lies between a cell's highest filled and lowest empty levels at Γ, so tail and defect states count. The formation energy is from the elements' crystals and O₂ and N₂ molecules, with no correction. The quench is many orders of magnitude faster than any real melt's, and the glass has no hydrogen or pores, so a deposited film may be denser or lighter. This composition may crystallise or unmix when it is really melted.", "check_against_measurements": "None of these values has been checked against measurements.", "atoms_in_the_cell": {"Al": 10, "O": 53, "Si": 19}, "shows_crystalline_order": false, "formation_energy_ev_per_atom": -2.953, "r2scan_gap_ev": 4.593, "hse06_gap_ev": 5.694, "relaxation": {"converged": true, "steps": 6, "energy_change_ev": -0.123, "largest_force_left_ev_per_angstrom": 0.044}, "structure_from_the_learned_potential": {"cubic_cell_side_angstrom": 10.534, "positions_angstrom": {"Al": [[2.232, 2.468, 7.796], [1.724, 5.225, 9.493], [1.105, 10.253, 6.578], [5.278, 2.708, 6.55], [6.885, 5.15, 1.773], [4.325, 8.661, 3.851], [3.736, 0.956, 5.237], [3.407, 8.51, 6.528], [6.684, 10.446, 4.996], [7.932, 1.728, 8.62]], "O": [[3.895, 9.766, 2.41], [3.806, 1.553, 3.609], [4.489, 2.894, 10.076], [0.024, 0.843, 3.155], [6.128, 8.746, 4.036], [2.537, 1.251, 9.275], [3.72, 7.493, 1.802], [4.365, 7.146, 7.024], [7.247, 9.834, 6.479], [4.951, 0.379, 9.186], [1.144, 5.989, 5.377], [9.956, 9.941, 6.626], [3.571, 2.09, 6.704], [0.84, 1.413, 7.422], [9.524, 5.728, 6.889], [2.834, 9.817, 7.713], [1.49, 3.018, 3.641], [1.784, 0.735, 5.149], [6.972, 1.95, 10.257], [7.223, 6.467, 2.894], [8.125, 7.298, 5.265], [5.625, 1.331, 5.446], [10.104, 2.242, 5.269], [9.406, 9.349, 2.196], [1.625, 8.536, 6.06], [0.829, 3.804, 6.909], [4.066, 9.708, 5.321], [7.986, 0.311, 3.949], [8.604, 8.045, 7.798], [2.754, 5.103, 2.485], [5.215, 5.399, 1.324], [0.07, 4.662, 2.185], [10.192, 7.066, 1.284], [5.044, 4.418, 6.535], [1.887, 3.171, 0.999], [3.297, 9.265, 10.293], [6.9, 3.401, 2.095], [6.252, 2.298, 8.017], [0.503, 7.907, 3.692], [1.444, 8.99, 1.542], [1.498, 6.067, 7.986], [8.475, 1.239, 1.607], [3.109, 7.523, 4.385], [5.824, 0.982, 1.854], [6.876, 6.118, 7.255], [8.381, 0.093, 8.65], [0.136, 5.098, 10.141], [2.948, 5.893, 10.496], [3.341, 1.243, 0.988], [9.003, 2.709, 7.728], [2.311, 3.558, 9.154], [5.656, 6.397, 4.934], [8.318, 5.241, 0.784]], "Si": [[3.008, 8.843, 1.273], [2.896, 2.485, 10.457], [8.568, 9.635, 7.373], [0.596, 5.481, 6.82], [10.292, 2.523, 6.829], [5.52, 1.873, 9.436], [1.545, 4.009, 2.344], [0.762, 1.726, 4.257], [7.067, 1.976, 1.448], [0.086, 8.307, 2.176], [5.409, 5.993, 6.505], [1.55, 7.447, 4.807], [6.867, 7.218, 4.231], [9.88, 5.492, 0.934], [8.289, 6.794, 6.827], [3.4, 10.386, 9.141], [3.706, 5.874, 1.363], [9.069, 0.285, 2.787], [4.247, 0.908, 2.246]]}}, "structure_relaxed_by_dft": {"cubic_cell_side_angstrom": 10.534, "positions_angstrom": {"Al": [[2.213, 2.493, 7.779], [1.74, 5.255, 9.512], [1.061, 10.258, 6.532], [5.276, 2.715, 6.542], [6.904, 5.142, 1.768], [4.328, 8.629, 3.831], [3.741, 0.955, 5.228], [3.414, 8.51, 6.528], [6.694, 10.438, 5.015], [7.936, 1.716, 8.607]], "O": [[3.872, 9.78, 2.418], [3.831, 1.55, 3.597], [4.498, 2.885, 10.1], [0.008, 0.851, 3.131], [6.124, 8.729, 4.026], [2.521, 1.256, 9.278], [3.773, 7.506, 1.856], [4.354, 7.136, 7.015], [7.216, 9.84, 6.512], [4.939, 0.379, 9.217], [1.132, 6.005, 5.398], [9.908, 9.99, 6.55], [3.561, 2.104, 6.688], [0.836, 1.418, 7.401], [9.523, 5.742, 6.904], [2.878, 9.809, 7.734], [1.514, 3.005, 3.617], [1.775, 0.734, 5.121], [6.985, 1.95, 10.244], [7.254, 6.458, 2.889], [8.118, 7.322, 5.274], [5.623, 1.338, 5.445], [10.102, 2.246, 5.244], [9.39, 9.32, 2.216], [1.621, 8.553, 6.075], [0.809, 3.805, 6.925], [4.073, 9.705, 5.308], [7.999, 0.3, 3.972], [8.652, 8.061, 7.789], [2.754, 5.129, 2.507], [5.217, 5.382, 1.345], [0.076, 4.644, 2.178], [10.196, 7.037, 1.296], [5.056, 4.426, 6.565], [1.937, 3.242, 0.977], [3.277, 9.25, 10.304], [6.904, 3.383, 2.091], [6.24, 2.261, 8.016], [0.483, 7.898, 3.714], [1.447, 8.936, 1.566], [1.522, 6.061, 7.984], [8.459, 1.193, 1.599], [3.1, 7.531, 4.408], [5.792, 0.992, 1.814], [6.873, 6.155, 7.258], [8.422, 0.094, 8.654], [0.149, 5.097, 10.129], [2.939, 5.948, 10.531], [3.298, 1.244, 0.987], [8.979, 2.706, 7.685], [2.344, 3.578, 9.136], [5.668, 6.373, 4.928], [8.327, 5.204, 0.765]], "Si": [[3.01, 8.826, 1.295], [2.891, 2.499, 10.441], [8.56, 9.638, 7.371], [0.589, 5.491, 6.841], [10.279, 2.525, 6.81], [5.522, 1.872, 9.449], [1.558, 4.03, 2.343], [0.751, 1.732, 4.233], [7.06, 1.964, 1.451], [0.076, 8.271, 2.187], [5.419, 6.005, 6.503], [1.541, 7.452, 4.819], [6.88, 7.199, 4.224], [9.886, 5.471, 0.924], [8.291, 6.814, 6.829], [3.396, 10.387, 9.169], [3.72, 5.881, 1.39], [9.06, 0.263, 2.791], [4.226, 0.91, 2.225]]}}, "run_times": ["a learned potential's quench at 7 K/ps in LAMMPS, 4 melts to a run, 4 runs (401 to 404 atoms): 3,401 to 4,683 s each on 4 vCPUs (AMD EPYC).", "a learned potential's quench of 6 small cells in LAMMPS (79 atoms): 180 s on 4 vCPUs (AMD EPYC).", "r²SCAN relaxation, 6 runs (79 to 82 atoms): 28 to 71 s each on 16 vCPUs (Intel Xeon).", "r²SCAN single point, 6 runs (79 to 82 atoms): 8 to 15 s each on 16 vCPUs (Intel Xeon).", "HSE06 single point, 6 runs (79 to 82 atoms): 21 to 55 s each on 16 vCPUs (Intel Xeon)."]}